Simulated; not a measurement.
{"formula": "CaMnAl9", "space_group": "P6_3/mmc", "property": "magnetic ordering temperature, exchange couplings and magnons", "method": {"name": "r²SCAN linear response, with a classical Monte Carlo", "program": "The DFT code and UppASD 6.0.2"}, "notes": ["The spins are turned slightly, with all the electrons free to relax, and the energy is mapped on E = −Σ J e·e over pairs of unit vectors, so a positive J favours parallel spins.", "The model leaves out anisotropy, which can hold a collinear order against a small gain.", "The Curie–Weiss temperature is much rougher than an ordering temperature, and can have the wrong sign where couplings compete.", "A coupling's neighbours are the number of such pairs that an atom of its first site has, on average.", "The remaining notes are on the crystal's structure and ground state.", "r²SCAN can give a metal moments that are too large, or that the real one lacks, and can choose the wrong order."], "caution": "Some of these results are doubtful; see the notes after them.", "structure": {"cell": {"a": 7.397, "c": 8.27}, "sites": [["Ca", "2b", 0, 0, 0.25], ["Mn", "2c", "1/3", "2/3", 0.25], ["Al", "6h", 0.5295, 0.059, 0.25], ["Al", "12k", 0.2084, 0.4168, 0.022]], "relaxed_in": "r²SCAN", "starting_structure": "a guess, made by putting other elements into another crystal's structure, and relaxing or resizing it with learned potentials"}, "values": {"neel_temperature_K": null, "mean_field_temperature_K": null, "curie_weiss_temperature_K": 77, "model_keeps_the_order": false, "magnon_bandwidth_meV": null, "mean_spins_with_what_they_induce_μB": {"Mn": 1.57}, "chief_couplings": [{"pair": "Mn–Mn", "distance_Å": 5.94, "neighbours": 3, "spins": "parallel", "J_meV": 16.1}, {"pair": "Mn–Mn", "distance_Å": 5.94, "neighbours": 3, "spins": "opposed", "J_meV": -15.7}, {"pair": "Mn–Mn", "distance_Å": 8.27, "neighbours": 2, "spins": "opposed", "J_meV": 2.1}, {"pair": "Mn–Mn", "distance_Å": 9.49, "neighbours": 3, "spins": "parallel", "J_meV": -0.9}, {"pair": "Mn–Mn", "distance_Å": 9.49, "neighbours": 3, "spins": "opposed", "J_meV": 0.0}, {"pair": "Mn–Mn", "distance_Å": 11.1, "neighbours": 12, "spins": "opposed", "J_meV": 0.48}, {"pair": "Mn–Mn", "distance_Å": 12.03, "neighbours": 6, "spins": "parallel", "J_meV": 1.1}, {"pair": "Mn–Mn", "distance_Å": 12.03, "neighbours": 6, "spins": "opposed", "J_meV": -1.0}, {"pair": "Mn–Mn", "distance_Å": 12.81, "neighbours": 6, "spins": "parallel", "J_meV": 2.1}, {"pair": "Mn–Mn", "distance_Å": 13.12, "neighbours": 3, "spins": "parallel", "J_meV": 1.1}, {"pair": "Mn–Mn", "distance_Å": 13.12, "neighbours": 3, "spins": "opposed", "J_meV": -0.5}]}, "ground_state": {"method": "r²SCAN", "program": "dft", "energy_above_hull_meV_per_atom": 55, "magnetic_order": "antiferromagnetic"}, "notes_on_the_results": {"notes": ["With all its spins parallel, the crystal lies 42 meV per spin above this order in r²SCAN, which is far more than in the model. So its spins don't follow the model, and none of these values can be relied on.", "In this calculation it is a metal.", "All of one atom's couplings add up to: Mn +104 meV. In such a sum each counts as positive where it favours this order. The model fades them out between 12 and 24 Å, and each sum is of the faded ones, though the chief couplings are given whole. Pairs that the crystal's symmetry relates have different couplings in this order, which no Heisenberg model on a rigid lattice would give. One cause may be that the order strains the cell, so that the pairs' lengths differ from those listed by up to 0.09 Å. The couplings are therefore averaged for all but the magnons, and then add up to: Mn −5.31 meV. In the model, parallel spins lie 13 meV per spin below this order, with the structure held.", "Cooled in UppASD, the model ends in another collinear order, 15 meV per spin below this order. In that state the Mn–Mn pairs at 8.27 Å that are opposed in this order have a mean cosine of +1.00, and the Mn–Mn pairs at 11.10 Å that are opposed in this order have a mean cosine of +1.00.", "In a classical Monte Carlo (UppASD) the cooled state orders at 81 K, against 92 K in mean field. Since that state isn't the collinear order that was calculated, neither of its temperatures is given as a value. Couplings from small turns may not hold so far from the calculated order, so they suggest only that turning some spins would lower it.", "The response is on a k-mesh of 144 points, with a smearing of 0.1 eV.", "A metal's distant couplings converge slowly. In our test on 142 metals of up to 16 atoms, by the force theorem, a k-mesh 1.5 times as fine, with the couplings faded out by 36 Å, changed the mean-field temperature by a median 1%. It changed those stiffnesses and magnon speeds that we would give as values by a median 3%, and one in ten by over 14%, and it reversed the order's stability against small turns in 9 of the metals.", "The remaining notes are on the crystal's structure and ground state.", "In its magnetic order, a distortion shifts atoms by up to 0.07 Å, which is averaged out in the structure that is given."]}, "run_times": {"this_property": ["r²SCAN single point (44 atoms, 36 k-points, spin-polarised, light settings): 12 s on 16 vCPUs (AMD EPYC).", "r²SCAN single point with exchange couplings (44 atoms, 144 k-points, spin-polarised): 13 min on 16 vCPUs (Intel Xeon).", "UppASD, classical Heisenberg Monte Carlo temperature scan with the model's ground state and spin waves (4 spins and 596 couplings per cell, supercells of some thousands of spins): 8.7 min on 2 vCPUs (AMD EPYC).", "Together these used 3.7 vCPU-hours."]}}